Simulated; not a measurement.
{"formula": "Ra3PbS4", "space_group": "Pmmm", "property": "band gap", "method": {"name": "HSE06, without phonons or spin–orbit coupling, but for the values that name the coupling", "program": "dft", "known_error": "In our tests on 56 compounds of Tl, Pb or Bi, HSE06 without spin–orbit coupling missed the measured gap by 0.5 eV on average, and was usually too wide."}, "notes": ["The change that spin–orbit coupling makes to the gap is from HSE06 made self-consistent with it.", "In our tests on 16 gaps under 4 eV, HSE06 with the coupling was 0.2 eV narrower than measured on average, and it can be 1 eV narrower in an ionic crystal.", "Coordinates of k are in the reciprocal axes of the conventional cell.", "The remaining notes are on the crystal's structure and ground state.", "Nearly all the compounds of Ra from which the hull is built are copies of like elements' compounds, so a missing competing phase is likelier than usual."], "values": {"band_gap_eV": 2.73, "gap_type": "direct", "valence_top_at": "zone-boundary point k = (0.5, 0.5, 0.5)", "conduction_bottom_at": "zone-boundary point k = (0.5, 0.5, 0.5)", "least_direct_gap_eV": 2.73, "band_gap_with_spin_orbit_eV": 2.21, "gap_type_with_spin_orbit": "indirect", "least_direct_gap_with_spin_orbit_eV": 2.25}, "structure": {"cell": {"a": 4.543, "b": 6.443, "c": 9.108}, "sites": [["Ra", "1a", 0, 0, 0], ["Ra", "2t", 0.5, 0.5, 0.2568], ["Pb", "1c", 0, 0, 0.5], ["S", "1e", 0, 0.5, 0], ["S", "1g", 0, 0.5, 0.5], ["S", "2s", 0.5, 0, 0.2663]], "relaxed_in": "r²SCAN+rVV10", "starting_structure": "a guess, made by putting other elements into another crystal's structure, with its cell estimated from like compounds, by learned potentials and a fit to DFT's volumes"}, "ground_state": {"method": "r²SCAN+rVV10", "program": "dft", "energy_above_hull_meV_per_atom": 32, "band_gap_eV": 2.35, "band_gap_with_spin_orbit_eV": 1.85, "magnetic_order": "none"}, "run_times": {"this_property": ["HSE06 single point with band energies, 2 runs (8 atoms, bands at 2 k-points): 6 s (18 k-points) and 15 s (32 k-points) on 16 vCPUs.", "HSE06+SOC single point with band energies (8 atoms, 18 k-points, bands at 2 k-points): 7.8 min on 32 vCPUs (AMD EPYC).", "Together these used 4.3 vCPU-hours."]}}